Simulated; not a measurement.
{"material": "Pnma SrZrO₃(010) on F-43m CdSe(110)", "family": "junctions of semiconductors and insulators", "design": {"substrate": "CdSe F-43m", "film": "SrZrO3", "fit": 1}, "method": "One abrupt interface between two stoichiometric slabs in vacuum, at 0 K, with the film strained to the substrate. Each crystal was relaxed beforehand in r²SCAN+rVV10 in VASP. The learned potential PET-MAD ranked its faces and endings, and with D3 chose the arrangement, and but for a ferromagnet set the film's thinning and inner displacements and each slab's far face, which DFT holds as they are. r²SCAN+rVV10 in our DFT code (PAW, 480 eV, dipole correction) relaxed up to 6 Å on each side of the interface, and the same atoms of each slab alone, for up to three pairs of endings. The values are those of the pair with the highest work of separation less what its two cuts cost in the potential. Band edges are those of the unstrained bulk crystals in HSE06, plus any spin–orbit shift from r²SCAN in VASP, lined up by the atoms' potentials in each slab's middle, and followed to the interface along any field there.", "check_against_measurements": {"summary": "The valence offsets were compared with published measurements on 103 pairs, whatever face was measured, and the conduction offsets on 40, many of them derived from measured gaps. They were 0.91 and 0.93 eV off (root mean square). Half of the valence offsets were within 0.38 eV, but 19 missed by over 1 eV, and the worst by 3.9 eV. Sorted afterwards, those with a face that is said to be made neutral by a partly filled plane, or with a warning of a field, did no better than predicting no change, and those with a gap of over 6 eV were about 1.2 eV off. The work and the dipole are unchecked. About a fifth of the library was added after this comparison: most of its magnets, ordered alloys and semimetals, every crystal of over 24 atoms, and those with Pr, Nd or a noble gas.", "properties": {"valence offset": {"bar": "missed, with a mean error in a change of 0.92 eV, against a bar of 0.35 and 1.76 for predicting no change", "least_change_taken_as_resolved": "0.95 eV"}, "conduction offset": {"bar": "missed, with a mean error in a change of 0.70 eV, against a bar of 0.35 and 1.42 for predicting no change", "least_change_taken_as_resolved": "0.95 eV"}}}, "known_limit": "Where a line on other endings gives only their values, their warnings weren't printed. Such an ending may have a field, charge in its bands, next to no gap or rearranged atoms, as about half of those in a test of junctions did. Our DFT code often warns that a k-mesh, which is shifted off Γ, lacks the crystal's symmetry. For 107 bulk crystals with that warning, the HSE06 gaps were within 0.1 eV of VASP's. Its effect on the slabs is untested.", "warnings": ["Nothing tests whether the two crystals would react, or whether this interface could be grown. Other faces, endings or oxygen contents can give very different values."], "substrate": {"formula": "CdSe", "space_group": "F-43m", "lattice_lengths_A": [6.111, 6.111, 6.111], "face": "(110)", "cells_in_the_ending": 1, "outer_planes_before_relaxing": "CdSe, CdSe at 2.2 Å", "hse06_gap_eV": 1.39, "spin_orbit_coupling_included": true, "bare_ionisation_energy_eV": 6.18, "bare_electron_affinity_eV": 4.79}, "film": {"formula": "SrZrO3", "space_group": "Pnma", "lattice_lengths_A": [5.826, 8.203, 5.782], "face": "(010)", "cells_in_the_ending": 1, "outer_planes_before_relaxing": "O₂, Zr₂ at 0.3 Å, O₂ at 0.6 Å, Sr₂O₂ at 2.4 Å", "hse06_gap_eV": 5.3, "spin_orbit_coupling_included": true, "bare_ionisation_energy_eV": 6.76, "bare_electron_affinity_eV": 1.45}, "fit": "3 cells of SrZrO₃(010) on 4 of CdSe(110), with [100] along [001], in 105.6 Å² and 238 atoms; the film is strained by +4.9% and −0.4% in the plane and −1.1% along its normal", "values": {"valence_offset_eV": -1.89, "conduction_offset_eV": 2.03, "work_of_separation_J_per_m2": 0.6, "shortest_distance_across_A": 2.22, "interface_dipole_eV": -1.31, "alignment": "straddling (type I), with the lower conduction edge in CdSe and the higher valence edge in CdSe"}, "standard_errors": {}, "definitions": {"valence_offset_eV": "The film's valence edge less the substrate's.", "conduction_offset_eV": "The film's conduction edge less the substrate's.", "work_of_separation_J_per_m2": "The energy to part the interface into two relaxed slabs, with the film still strained.", "shortest_distance_across_A": "The shortest distance between an atom of the substrate and one of the film.", "interface_dipole_eV": "How far joining raises the film's levels against the substrate's, from where a common vacuum level puts them."}, "search": ["the learned potential PET-MAD, with D3's dispersion, relaxed 32 placings of 2 pairs of endings, and has a work of separation of 0.66 J/m² for this one", "CdSe ends, before relaxing and in one cell of its face, in CdSe, CdSe at 2.2 Å", "SrZrO₃ ends, before relaxing and in one cell of its face, in O₂, Zr₂ at 0.3 Å, O₂ at 0.6 Å, Sr₂O₂ at 2.4 Å"], "other_endings": ["in the same DFT with SrZrO₃ ending in Sr₂O₂, O₂ at 1.7 Å, Zr₂ at 2.1 Å, O₂ at 2.4 Å, which ranks 0.12 J/m² behind: valence offset −0.89 eV, conduction offset +3.02 eV, dipole −1.67 eV and work of separation 0.48 J/m²"], "bonding": "shortest distance across 2.22 Å (O–Cd, the film's atom first); contacts within 1.17 times their covalent radii and 0.7 Å of both atoms' shortest: O–Cd 2.8 per nm² at 2.22–2.27 Å, Zr–Se 3.8 per nm² at 2.80–3.33 Å, Zr–Cd 0.9 per nm² at 3.48 Å", "structure": {"cell_A": [[0.0, 6.111, 0.0], [-17.284, 0.0, 0.0], [0.0, 0.0, 56.0]], "symbols": "Cd Se Cd Se Cd Se Cd Se Cd Se Cd Se Cd Se Cd Se Cd Se Cd Se Cd Se Cd Se Cd Se Cd Se Cd Se Cd Se Cd Se Cd Se Cd Se Cd Se Cd Se Cd Se Cd Se Cd Se Cd Se Cd Se Cd Se Cd Se Cd Se Cd Se Cd Se Cd Se Cd Se Cd Se Cd Se Cd Se Cd Se Cd Se Cd Se Cd Se Cd Se Cd Se Cd Se Cd Se Sr Sr O O O O Zr Zr O O Sr Sr O O O O Zr Zr O O Sr Sr O O O O Zr Zr O O Sr Sr O O O O Zr Zr O O Sr Sr O O O O Zr Zr O O Sr Sr O O O O Zr Zr O O Sr Sr O O O O Zr Zr O O Sr Sr O O O O Zr Zr O O Sr Sr O O O O Zr Zr O O Sr Sr O O O O Zr Zr O O Sr Sr O O O O Zr Zr O O Sr Sr O O O O Zr Zr O O Sr Sr O O O O Zr Zr O O Sr Sr O O O O Zr Zr O O Sr Sr O O O O Zr Zr O O", "substrate_atoms": 88, "positions_from_the_learned_potential_A": [[-12.96, 0.48, 7.5], [-10.8, 1.69, 6.77], [-10.8, 3.07, 8.99], [-12.96, 4.6, 9.16], [-12.96, 0.04, 11.32], [-10.8, 1.57, 11.23], [-10.8, 3.06, 13.42], [-12.96, 4.58, 13.42], [-12.96, 0.0, 15.58], [-10.8, 1.53, 15.58], [-10.8, 3.06, 17.74], [-12.96, 4.58, 17.74], [-12.96, 0.0, 19.9], [-10.8, 1.53, 19.9], [-10.8, 3.06, 22.06], [-12.96, 4.58, 22.06], [-12.99, 0.04, 24.12], [-10.79, 1.48, 24.17], [-10.73, 3.08, 26.23], [-12.97, 4.55, 26.24], [-12.93, 0.49, 27.73], [-10.88, 1.84, 28.52], [-8.64, 0.48, 7.5], [-6.48, 1.69, 6.77], [-6.48, 3.07, 8.99], [-8.64, 4.6, 9.16], [-8.64, 0.04, 11.32], [-6.48, 1.57, 11.23], [-6.48, 3.06, 13.42], [-8.64, 4.58, 13.42], [-8.64, 0.0, 15.58], [-6.48, 1.53, 15.58], [-6.48, 3.06, 17.74], [-8.64, 4.58, 17.74], [-8.64, 0.0, 19.9], [-6.48, 1.53, 19.9], [-6.48, 3.06, 22.06], [-8.64, 4.58, 22.06], [-8.58, 0.01, 24.2], [-6.46, 1.56, 24.26], [-6.51, 3.01, 26.48], [-8.63, 4.61, 26.38], [-8.99, 0.0, 28.46], [-6.59, 1.37, 28.55], [-4.32, 0.48, 7.5], [-2.15, 1.69, 6.77], [-2.16, 3.07, 8.99], [-4.32, 4.6, 9.16], [-4.32, 0.04, 11.32], [-2.16, 1.57, 11.23], [-2.16, 3.06, 13.42], [-4.32, 4.58, 13.42], [-4.32, 0.0, 15.58], [-2.16, 1.53, 15.58], [-2.16, 3.06, 17.74], [-4.32, 4.58, 17.74], [-4.32, 0.0, 19.9], [-2.16, 1.53, 19.9], [-2.16, 3.06, 22.06], [-4.32, 4.58, 22.06], [-4.34, 6.06, 24.28], [-2.19, 1.52, 24.22], [-2.16, 3.18, 26.28], [-4.37, 4.57, 26.5], [-4.26, 0.09, 28.61], [-2.06, 1.52, 28.32], [-17.28, 0.48, 7.5], [-15.12, 1.69, 6.77], [-15.12, 3.07, 8.99], [-17.28, 4.6, 9.16], [-17.28, 0.04, 11.32], [-15.12, 1.57, 11.23], [-15.12, 3.06, 13.42], [0.0, 4.58, 13.42], [0.0, 0.0, 15.58], [-15.12, 1.53, 15.58], [-15.12, 3.06, 17.74], [0.0, 4.58, 17.74], [0.0, 0.0, 19.9], [-15.12, 1.53, 19.9], [-15.12, 3.06, 22.06], [0.0, 4.58, 22.06], [-0.03, 6.1, 24.24], [-15.15, 1.53, 24.22], [-15.19, 3.08, 26.34], [-17.26, 4.65, 26.48], [-17.15, 0.06, 28.65], [-15.08, 1.7, 28.59], [-7.76, 3.54, 49.07], [-4.69, 0.49, 49.07], [-8.1, 1.08, 49.23], [-10.11, 4.13, 49.23], [-5.97, 2.13, 47.57], [-6.48, 5.18, 47.56], [-4.8, 3.86, 47.28], [-7.66, 0.8, 47.28], [-9.36, 5.7, 46.94], [-8.85, 2.65, 46.94], [-7.71, 4.17, 45.18], [-10.5, 1.11, 45.18], [-7.22, 0.7, 45.2], [-5.23, 3.76, 45.2], [-8.9, 2.59, 43.5], [-9.31, 5.64, 43.5], [-7.67, 0.86, 43.19], [-4.79, 3.91, 43.19], [-6.43, 5.23, 42.87], [-6.02, 2.18, 42.87], [-7.62, 3.67, 41.16], [-4.83, 0.62, 41.16], [-8.11, 0.99, 41.16], [-10.1, 4.04, 41.16], [-6.02, 2.18, 39.44], [-6.43, 5.23, 39.45], [-4.78, 3.91, 39.13], [-7.67, 0.85, 39.13], [-9.31, 5.64, 38.82], [-8.9, 2.59, 38.81], [-7.71, 4.15, 37.1], [-10.5, 1.09, 37.1], [-7.22, 0.72, 37.1], [-5.23, 3.77, 37.1], [-8.93, 2.56, 35.31], [-9.29, 5.58, 35.48], [-7.65, 0.9, 35.08], [-4.81, 3.97, 35.11], [-6.42, 5.22, 34.86], [-6.04, 2.18, 34.77], [-7.71, 4.01, 33.0], [-4.74, 0.78, 33.02], [-8.1, 0.58, 33.09], [-10.25, 4.23, 33.02], [-6.23, 2.41, 31.68], [-6.26, 5.43, 31.42], [-4.79, 3.92, 31.24], [-7.62, 0.93, 31.17], [-9.1, 5.46, 30.6], [-9.09, 2.41, 31.26], [-13.52, 3.54, 49.07], [-10.45, 0.49, 49.07], [-13.86, 1.08, 49.23], [-15.87, 4.13, 49.23], [-11.73, 2.13, 47.57], [-12.24, 5.18, 47.56], [-10.56, 3.86, 47.28], [-13.42, 0.8, 47.28], [-15.12, 5.7, 46.94], [-14.62, 2.65, 46.94], [-13.47, 4.17, 45.18], [-16.26, 1.11, 45.18], [-12.98, 0.7, 45.2], [-10.99, 3.76, 45.2], [-14.66, 2.59, 43.5], [-15.07, 5.64, 43.5], [-13.43, 0.86, 43.19], [-10.55, 3.91, 43.19], [-12.19, 5.23, 42.87], [-11.78, 2.18, 42.87], [-13.38, 3.67, 41.16], [-10.59, 0.62, 41.16], [-13.87, 0.99, 41.16], [-15.87, 4.04, 41.16], [-11.78, 2.18, 39.44], [-12.19, 5.23, 39.45], [-10.55, 3.91, 39.13], [-13.43, 0.85, 39.13], [-15.07, 5.64, 38.82], [-14.66, 2.59, 38.81], [-13.47, 4.15, 37.1], [-16.26, 1.09, 37.1], [-12.99, 0.72, 37.1], [-10.99, 3.77, 37.1], [-14.7, 2.56, 35.27], [-15.08, 5.6, 35.43], [-13.4, 0.9, 35.08], [-10.58, 3.98, 35.1], [-12.22, 5.2, 34.92], [-11.78, 2.16, 34.76], [-13.41, 4.02, 32.93], [-10.59, 0.81, 32.88], [-13.7, 0.54, 33.07], [-16.28, 4.29, 33.03], [-12.03, 2.44, 31.48], [-11.99, 5.49, 31.18], [-10.53, 3.88, 31.08], [-13.46, 0.86, 31.12], [-14.84, 5.37, 30.91], [-14.89, 2.4, 31.57], [-2.0, 3.54, 49.07], [-16.21, 0.49, 49.07], [-2.34, 1.08, 49.23], [-4.35, 4.13, 49.23], [-0.21, 2.13, 47.57], [-0.72, 5.18, 47.56], [-16.32, 3.86, 47.28], [-1.89, 0.8, 47.28], [-3.6, 5.7, 46.94], [-3.09, 2.65, 46.94], [-1.95, 4.17, 45.18], [-4.74, 1.11, 45.18], [-1.46, 0.7, 45.2], [-16.75, 3.76, 45.2], [-3.14, 2.59, 43.5], [-3.55, 5.64, 43.5], [-1.9, 0.86, 43.19], [-16.31, 3.91, 43.19], [-0.67, 5.23, 42.87], [-0.26, 2.18, 42.87], [-1.86, 3.67, 41.16], [-16.35, 0.62, 41.16], [-2.35, 0.99, 41.16], [-4.34, 4.04, 41.16], [-0.26, 2.18, 39.44], [-0.67, 5.23, 39.45], [-16.31, 3.91, 39.13], [-1.91, 0.85, 39.13], [-3.55, 5.64, 38.82], [-3.14, 2.59, 38.81], [-1.95, 4.15, 37.1], [-4.74, 1.09, 37.1], [-1.46, 0.72, 37.1], [-16.75, 3.77, 37.1], [-3.17, 2.52, 35.25], [-3.55, 5.63, 35.47], [-1.87, 0.85, 35.07], [-16.34, 3.97, 35.11], [-0.75, 5.14, 34.99], [-0.26, 2.14, 34.75], [-1.81, 3.93, 32.98], [-16.34, 0.79, 32.89], [-2.1, 0.48, 33.0], [-4.32, 4.28, 33.09], [-0.48, 2.37, 31.38], [-0.43, 5.48, 30.77], [-16.22, 3.87, 31.11], [-1.96, 0.94, 31.02], [-3.51, 5.47, 30.62], [-3.4, 2.37, 31.35]], "relaxed_positions_A": [[-12.96, 0.48, 7.5], [-10.8, 1.69, 6.77], [-10.8, 3.07, 8.99], [-12.96, 4.6, 9.16], [-12.96, 0.04, 11.32], [-10.8, 1.57, 11.23], [-10.8, 3.06, 13.42], [-12.96, 4.58, 13.42], [-12.96, 0.0, 15.58], [-10.8, 1.53, 15.58], [-10.8, 3.06, 17.74], [-12.96, 4.58, 17.74], [-12.96, 0.0, 19.9], [-10.8, 1.53, 19.9], [-10.8, 3.06, 22.06], [-12.96, 4.58, 22.06], [-13.0, 0.03, 24.15], [-10.78, 1.46, 24.15], [-10.73, 3.03, 26.25], [-12.95, 4.52, 26.23], [-12.89, 0.45, 27.75], [-10.85, 1.8, 28.54], [-8.64, 0.48, 7.5], [-6.48, 1.69, 6.77], [-6.48, 3.07, 8.99], [-8.64, 4.6, 9.16], [-8.64, 0.04, 11.32], [-6.48, 1.57, 11.23], [-6.48, 3.06, 13.42], [-8.64, 4.58, 13.42], [-8.64, 0.0, 15.58], [-6.48, 1.53, 15.58], [-6.48, 3.06, 17.74], [-8.64, 4.58, 17.74], [-8.64, 0.0, 19.9], [-6.48, 1.53, 19.9], [-6.48, 3.06, 22.06], [-8.64, 4.58, 22.06], [-8.57, 0.01, 24.21], [-6.45, 1.55, 24.24], [-6.49, 2.98, 26.5], [-8.63, 4.57, 26.35], [-8.96, -0.05, 28.46], [-6.59, 1.33, 28.54], [-4.32, 0.48, 7.5], [-2.15, 1.69, 6.77], [-2.16, 3.07, 8.99], [-4.32, 4.6, 9.16], [-4.32, 0.04, 11.32], [-2.16, 1.57, 11.23], [-2.16, 3.06, 13.42], [-4.32, 4.58, 13.42], [-4.32, 0.0, 15.58], [-2.16, 1.53, 15.58], [-2.16, 3.06, 17.74], [-4.32, 4.58, 17.74], [-4.32, 0.0, 19.9], [-2.16, 1.53, 19.9], [-2.16, 3.06, 22.06], [-4.32, 4.58, 22.06], [-4.34, 6.06, 24.3], [-2.19, 1.52, 24.21], [-2.15, 3.16, 26.3], [-4.37, 4.56, 26.5], [-4.25, 0.1, 28.63], [-2.05, 1.52, 28.32], [-17.28, 0.48, 7.5], [-15.12, 1.69, 6.77], [-15.12, 3.07, 8.99], [-17.28, 4.6, 9.16], [-17.28, 0.04, 11.32], [-15.12, 1.57, 11.23], [-15.12, 3.06, 13.42], [0.0, 4.58, 13.42], [0.0, 0.0, 15.58], [-15.12, 1.53, 15.58], [-15.12, 3.06, 17.74], [0.0, 4.58, 17.74], [0.0, 0.0, 19.9], [-15.12, 1.53, 19.9], [-15.12, 3.06, 22.06], [0.0, 4.58, 22.06], [-0.03, 6.1, 24.25], [-15.15, 1.53, 24.21], [-15.18, 3.06, 26.35], [-17.25, 4.65, 26.48], [-17.14, 0.07, 28.68], [-15.04, 1.67, 28.58], [-7.76, 3.55, 49.09], [-4.69, 0.5, 49.09], [-8.1, 1.09, 49.26], [-10.11, 4.14, 49.26], [-5.97, 2.13, 47.59], [-6.48, 5.19, 47.59], [-4.8, 3.87, 47.3], [-7.66, 0.81, 47.3], [-9.36, 5.71, 46.96], [-8.86, 2.66, 46.96], [-7.71, 4.18, 45.2], [-10.5, 1.12, 45.21], [-7.22, 0.71, 45.23], [-5.23, 3.77, 45.23], [-8.9, 2.59, 43.53], [-9.31, 5.65, 43.52], [-7.67, 0.86, 43.21], [-4.79, 3.92, 43.21], [-6.43, 5.24, 42.9], [-6.02, 2.19, 42.89], [-7.62, 3.68, 41.18], [-4.83, 0.62, 41.18], [-8.11, 1.0, 41.18], [-10.11, 4.05, 41.18], [-6.03, 2.19, 39.47], [-6.43, 5.24, 39.47], [-4.79, 3.92, 39.15], [-7.67, 0.86, 39.15], [-9.31, 5.65, 38.84], [-8.9, 2.59, 38.84], [-7.71, 4.16, 37.12], [-10.5, 1.1, 37.12], [-7.23, 0.73, 37.12], [-5.23, 3.78, 37.12], [-8.95, 2.56, 35.32], [-9.28, 5.59, 35.49], [-7.66, 0.91, 35.11], [-4.81, 3.98, 35.13], [-6.42, 5.24, 34.88], [-6.05, 2.21, 34.79], [-7.71, 4.01, 33.03], [-4.75, 0.78, 33.06], [-8.1, 0.58, 33.11], [-10.25, 4.24, 33.03], [-6.23, 2.42, 31.68], [-6.25, 5.43, 31.43], [-4.79, 3.92, 31.26], [-7.62, 0.94, 31.2], [-9.09, 5.45, 30.6], [-9.1, 2.41, 31.28], [-13.52, 3.55, 49.09], [-10.46, 0.5, 49.09], [-13.86, 1.09, 49.26], [-15.88, 4.14, 49.26], [-11.73, 2.13, 47.59], [-12.24, 5.19, 47.59], [-10.56, 3.87, 47.3], [-13.42, 0.81, 47.3], [-15.12, 5.71, 46.96], [-14.62, 2.66, 46.96], [-13.47, 4.18, 45.2], [-16.27, 1.12, 45.21], [-12.99, 0.71, 45.23], [-10.99, 3.77, 45.23], [-14.67, 2.59, 43.53], [-15.07, 5.65, 43.52], [-13.43, 0.86, 43.21], [-10.55, 3.92, 43.21], [-12.19, 5.24, 42.9], [-11.78, 2.19, 42.89], [-13.39, 3.68, 41.18], [-10.59, 0.62, 41.18], [-13.87, 1.0, 41.18], [-15.87, 4.05, 41.18], [-11.79, 2.19, 39.47], [-12.19, 5.24, 39.47], [-10.55, 3.92, 39.15], [-13.43, 0.86, 39.15], [-15.07, 5.65, 38.84], [-14.67, 2.59, 38.84], [-13.47, 4.16, 37.12], [-16.27, 1.1, 37.12], [-12.99, 0.73, 37.12], [-10.99, 3.78, 37.12], [-14.71, 2.56, 35.28], [-15.08, 5.61, 35.45], [-13.4, 0.9, 35.11], [-10.58, 3.99, 35.12], [-12.21, 5.22, 34.93], [-11.8, 2.19, 34.77], [-13.41, 4.02, 32.96], [-10.6, 0.81, 32.91], [-13.72, 0.54, 33.1], [-16.29, 4.32, 33.05], [-12.03, 2.44, 31.49], [-11.99, 5.49, 31.19], [-10.54, 3.89, 31.11], [-13.48, 0.87, 31.16], [-14.85, 5.38, 30.9], [-14.9, 2.41, 31.57], [-2.0, 3.55, 49.09], [-16.22, 0.5, 49.09], [-2.34, 1.09, 49.26], [-4.35, 4.14, 49.26], [-0.21, 2.13, 47.59], [-0.72, 5.19, 47.59], [-16.32, 3.87, 47.3], [-1.9, 0.81, 47.3], [-3.6, 5.71, 46.96], [-3.09, 2.66, 46.96], [-1.95, 4.18, 45.2], [-4.74, 1.12, 45.21], [-1.46, 0.71, 45.23], [-16.75, 3.77, 45.23], [-3.14, 2.59, 43.53], [-3.55, 5.65, 43.52], [-1.91, 0.86, 43.21], [-16.31, 3.92, 43.21], [-0.67, 5.24, 42.9], [-0.26, 2.19, 42.89], [-1.86, 3.68, 41.18], [-16.35, 0.62, 41.18], [-2.35, 1.0, 41.18], [-4.35, 4.05, 41.18], [-0.26, 2.19, 39.47], [-0.67, 5.24, 39.47], [-16.31, 3.92, 39.15], [-1.91, 0.86, 39.15], [-3.55, 5.65, 38.84], [-3.14, 2.59, 38.84], [-1.95, 4.16, 37.12], [-4.74, 1.1, 37.12], [-1.46, 0.73, 37.12], [-16.75, 3.78, 37.12], [-3.18, 2.52, 35.25], [-3.55, 5.64, 35.49], [-1.87, 0.85, 35.11], [-16.34, 3.98, 35.13], [-0.74, 5.16, 35.01], [-0.29, 2.16, 34.76], [-1.81, 3.9, 33.05], [-16.34, 0.8, 32.95], [-2.09, 0.46, 33.02], [-4.32, 4.29, 33.11], [-0.49, 2.37, 31.4], [-0.42, 5.48, 30.76], [-16.23, 3.88, 31.14], [-1.96, 0.94, 31.06], [-3.51, 5.48, 30.61], [-3.4, 2.37, 31.37]], "largest_force_eV_per_A": 0.063}, "run_times": ["structure search with the learned potential PET-MAD and D3 (238 atoms): 574 s on 16 vCPUs (AMD EPYC).", "r²SCAN+rVV10 potentials and edges of a bulk crystal in our DFT code, 2 runs (2 to 20 atoms): 6 to 7 s each on 16 vCPUs (AMD EPYC, Intel Xeon).", "HSE06 band edges of a bulk crystal in our DFT code (2 atoms): 11 s on 16 vCPUs (Intel Xeon).", "HSE06 band edges of a bulk crystal in our DFT code (20 atoms): 8 s on 60 vCPUs (AMD EPYC).", "r²SCAN+rVV10 relaxation of a slab in our DFT code, 2 runs (238 atoms): 1,179 to 2,081 s each on 60 vCPUs (AMD EPYC).", "r²SCAN+rVV10 single point of a slab in our DFT code, 2 runs (238 atoms): 284 to 550 s each on 60 vCPUs (AMD EPYC).", "r²SCAN+rVV10 relaxation of a slab in our DFT code, 3 runs (88 to 150 atoms): 125 to 257 s each on 16 vCPUs (AMD EPYC, Intel Xeon).", "r²SCAN+rVV10 single point of a slab in our DFT code, 3 runs (88 to 150 atoms): 115 to 148 s each on 16 vCPUs (AMD EPYC)."]}